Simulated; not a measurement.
{"formula": "LuCrPoO6", "space_group": "P-31c", "property": "magnetic ground state among collinear orders", "method": {"name": "r²SCAN", "program": "dft", "known_error": "On insulators without a U in our tests, it told rightly whether a magnet has a net moment or is an antiferromagnet in 124 of 135, missed measured ordered moments by 0.4 μB on average, and gave an order to 9 of 22 that really have none."}, "notes": ["The moments are spins alone, and a site's is that within a sphere whose radius is about 0.4 of its atom's shortest bond.", "The values with spin–orbit coupling rest on a further run, with no atom moved and the spins started along c. All the others leave it out.", "Nearly all the compounds of Po from which the hull is built are copies of like elements' compounds, so a missing competing phase is likelier than usual."], "caution": "Some of these results are doubtful; see the notes after them.", "values": {"magnetic_order": "antiferromagnetic", "kind_of_order_is_decided_in_this_method": true, "net_moment_μB_per_formula_unit": 0.0, "site_moments_μB": {"Cr": [2.09, -2.09], "O": [0.04, -0.04, 0.0]}, "with_spin_orbit": {"sizes_of_spin_moments_μB": {"Cr": 2.1}}, "without_it_on_the_same_k_points": {"sizes_of_spin_moments_μB": {"Cr": 2.09}}, "list_of_orders": [{"order": "the ground state's order (spins opposed in 2/3 of the Cr–Cr pairs at 5.23 Å and 1/3 at 5.63 Å)", "energy_meV_per_magnetic_atom": -77}, {"order": "spins opposed in 2/3 of the Cr–Cr pairs at 5.23 Å and half at 5.63 Å", "energy_meV_per_magnetic_atom": -76}, {"order": "spins opposed in 2/3 of the Cr–Cr pairs at 5.23 Å and 2/3 at 5.63 Å", "energy_meV_per_magnetic_atom": -76}, {"order": "parallel spins", "energy_meV_per_magnetic_atom": 0}]}, "structure": {"cell": {"a": 5.243, "c": 9.454}, "sites": [["Lu", "2b", 0, 0, 0], ["Cr", "2c", "1/3", "2/3", 0.25], ["Po", "2d", "2/3", "1/3", 0.25], ["O", "12i", -0.0204, 0.3418, 0.6354]], "relaxed_in": "r²SCAN", "starting_structure": "a guess, made by putting other elements into another crystal's structure, with its cell estimated from like compounds, by learned potentials and a fit to DFT's volumes"}, "ground_state": {"method": "r²SCAN", "program": "dft", "energy_above_hull_meV_per_atom": 130}, "notes_on_the_results": {"notes": ["By their coarse meshes of k-points, the list's energies can be several meV off.", "Spins are opposed in 2/3 of the Cr–Cr pairs at 5.24 Å and in 1/3 at 5.61 Å. The spins form (100) layers 1.5 to 3.0 Å apart, two up and two down.", "This is the lowest state found from seven collinear starts. The list's distances and energies, per Cr, are from rougher runs with fewer k-points, on the structure relaxed from parallel spins. With the two compared states relaxed and with the full k-points, this state lies 97 meV per Cr below parallel spins. The list leaves out further states, from +0.1 up.", "By our own fit to the orders' energies, the Cr–Cr pairs at 5.23 Å favour opposed spins, yet this order has 1/3 of them parallel. So a non-collinear order, which this search leaves out, is likely to be lower.", "The ground state's band edges weren't searched for again with spin–orbit coupling, so its gap with that may be too wide.", "Without a U, the gap in r²SCAN of a compound with moments on an open d shell can be several times too narrow."]}}